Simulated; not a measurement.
{"series": "Adsorption of oxidants on fluorinated wurtzite ZnO(0001), with 5.6 bridging F per nm²", "what_changes": "the oxidant", "about": "These values are gathered from the members' own records, and the series may have further members that aren't given here. A pair of members is compared in the methods that have both. The methods disagree on it if two put it in opposite orders, each by more than any stated margin, and it's otherwise too close to tell if one is within that margin. Signs are counted likewise. A percentage is null where the mean size is within the margin. Agreement between methods doesn't show that they're right.", "quantities": [{"quantity": "adsorption energy, in eV", "methods_and_checks": ["Plane-wave PAW DFT, with one adsorbate in a periodic slab's cell. A learned potential proposed the poses, r²SCAN+rVV10 relaxed the best, and the other functionals took its lowest structure, which they relaxed again on metals and left as it was elsewhere, so another form may be lower in them. Each value is for the lowest structure found in which the adsorbate stays whole, counted from the clean slab and the free adsorbate, and is negative for binding. A member that reacted in every start, or in effect in its lowest structure, is missing. Reactions weren't searched for and no barrier was calculated, so a member with no remark on a lower product may be only metastable too. Members can also differ in their cell, as each one's coverage shows, and unlike surfaces in their slab's thickness and in how fully they're ended."], "members": [{"member": "H2O", "note": "0.9 per nm²; O bonded to the surface's Zn at 2.03 Å, hydrogen-bonded, with 2 Zn–F bonds of the slab opened; its class is unchecked against measurements", "r²SCAN+rVV10": -1.15, "rev-vdW-DF2": -1.0, "RPBE-D3": -0.95, "HSE06-D3": -1.08, "ωB97M-V": -1.06}, {"member": "O2", "note": "0.9 per nm²; O partly bonded to the surface's Zn at 2.57 Å; its class is unchecked against measurements", "r²SCAN+rVV10": -0.27, "rev-vdW-DF2": -0.16, "RPBE-D3": -0.14, "HSE06-D3": -0.13, "ωB97M-V": -0.21}, {"member": "O3", "note": "0.9 per nm²; O bonded to the surface's Zn at 2.04 Å, with 2 Zn–F bonds of the slab opened; on a denser k-mesh than usual; this state may have a partly filled band, so its energy may depend more than usual on the coverage; its class is unchecked against measurements; its own record has a doubt", "r²SCAN+rVV10": -1.14, "rev-vdW-DF2": -0.83, "RPBE-D3": -0.62}], "agreement": {"margin": 0.05, "all methods": {"on_each_member's_sign": {"agree": 3, "disagree": 0}, "on_each_pair's_order": {"agree": 2, "disagree": 0, "too_close_to_tell": 1}}, "rev-vdW-DF2 against r²SCAN+rVV10": {"on_each_member's_sign": {"agree": 3, "disagree": 0}, "on_each_pair's_order": {"agree": 2, "disagree": 0, "too_close_to_tell": 1}, "mean_difference": 0.19, "mean_absolute_difference_as_percent_of_the_mean_size": 22.3, "mean_absolute_difference_in_changes_between_members_as_percent_of_their_mean_size": 22.7}, "RPBE-D3 against r²SCAN+rVV10": {"on_each_member's_sign": {"agree": 3, "disagree": 0}, "on_each_pair's_order": {"agree": 2, "disagree": 0, "too_close_to_tell": 1}, "mean_difference": 0.283, "mean_absolute_difference_as_percent_of_the_mean_size": 33.2, "mean_absolute_difference_in_changes_between_members_as_percent_of_their_mean_size": 44.3}, "HSE06-D3 against r²SCAN+rVV10": {"on_each_member's_sign": {"agree": 2, "disagree": 0}, "on_each_pair's_order": {"agree": 1, "disagree": 0}, "mean_difference": 0.105, "mean_absolute_difference_as_percent_of_the_mean_size": 14.8, "mean_absolute_difference_in_changes_between_members_as_percent_of_their_mean_size": 8.0}, "ωB97M-V against r²SCAN+rVV10": {"on_each_member's_sign": {"agree": 2, "disagree": 0}, "on_each_pair's_order": {"agree": 1, "disagree": 0}, "mean_difference": 0.075, "mean_absolute_difference_as_percent_of_the_mean_size": 10.6, "mean_absolute_difference_in_changes_between_members_as_percent_of_their_mean_size": 3.4}}}]}